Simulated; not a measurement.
{"formula": "Cu6GeNbS8", "space_group": "P6_3mc", "property": "phonon spectrum", "method": {"name": "harmonic phonons by finite displacements in r²SCAN", "program": "The DFT code for the forces and phonopy 4.13 for the interpolation, with our own scripts for the force constants and sums", "known_error": "In our tests on crystals that r²SCAN makes metals without moments, the entropy at 298 K was typically 2% from the measured one and at worst 13% too low (13 crystals), the highest optical frequency at Γ, without any longitudinal shift, typically 4% and at worst 14% (14), and the zone's boundary wasn't tested."}, "notes": ["The force constants are from frozen waves at 4 distinct wavevectors, on a superlattice that is at least 15 Å across. The softest waves were calculated again with more k-points.", "The electrons are smeared by 0.15 eV, which weakens any anomaly that comes from the Fermi surface.", "The sums over the modes are given whether or not the crystal survives to each temperature, and leave out anharmonicity, thermal expansion and the electrons' part.", "The k-points can move a metal's low modes far: in our tests a denser mesh raised one by half in one metal, and made a large imaginary one real in another.", "An instability that the Fermi surface causes between the calculated wavevectors could be missed, as could a weak one to a uniform strain.", "The Debye temperature is that of a Debye spectrum with the same mean frequency, and can lie far from the usual one, which rests on the sound waves.", "The dispersion's lines are in the reciprocal axes of the conventional cell, and run from Γ up to the wave that doubles the primitive cell. A point with * is interpolated, which is least sure for the lowest branches, and can make a real mode imaginary. Only the lowest and the highest modes are listed, and … stands for the rest."], "values": {"has_imaginary_modes": false, "highest_frequency_cm-1": 439, "optical_frequencies_at_gamma_cm-1": [42, 42, 58, 59, 59, 67, 67, 72, 77, 79, 79, 82, 82, 83, 88, 88, 88, 98, 100, 100, 116, 116, 117, 119, 119, 126, 126, 126, 126, 127, 127, 142, 165, 165, 168, 170, 171, 171, 177, 178, 178, 187, 187, 191, 192, 223, 223, 223, 224, 224, 224, 240, 240, 241, 241, 243, 243, 243, 245, 245, 246, 278, 279, 284, 284, 289, 289, 294, 294, 295, 295, 295, 298, 309, 309, 310, 310, 324, 326, 330, 330, 331, 331, 354, 361, 409, 411, 431, 433, 434, 434, 435, 435], "frequencies_at_zone_boundary_cm-1": {"A": [28, 28, 28, 28, 63, 63, 64, 64, 64, 64, 64, 64, 81, 81, 81, 81, 87, 87, 93, 93, 93, 93, 97, 97, 119, 119, 119, 119, 125, 125, 126, 126, 126, 126, 160, 160, 167, 167, 167, 167, 173, 173, 183, 183, 183, 183, 191, 191, 224, 224, 224, 224, 224, 224, 240, 240, 240, 240, 244, 244, 244, 244, 244, 244, 278, 278, 286, 286, 286, 286, 295, 295, 295, 295, 296, 296, 310, 310, 310, 310, 324, 324, 331, 331, 331, 331, 357, 357, 410, 410, 432, 432, 434, 434, 434, 434], "M": [46, 49, 56, 57, 63, 66, 68, 71, 71, 73, 73, 76, 80, 82, 83, 84, 90, 96, 98, 103, 106, 107, 113, 114, 114, 119, 119, 121, 126, 126, 126, 126, 131, 136, 148, 152, 159, 159, 162, 173, 175, 178, 179, 180, 183, 185, 187, 189, 223, 223, 224, 224, 225, 225, 242, 243, 243, 244, 244, 245, 247, 247, 252, 253, 273, 276, 280, 283, 283, 286, 291, 292, 294, 300, 300, 301, 302, 307, 307, 309, 311, 312, 331, 332, 344, 346, 355, 357, 408, 409, 431, 432, 434, 435, 437, 439], "L": [50, 50, 54, 54, 63, 63, 68, 68, 71, 71, 76, 76, 80, 80, 91, 91, 92, 92, 98, 98, 104, 104, 114, 114, 115, 115, 120, 120, 126, 126, 126, 126, 138, 138, 142, 142, 164, 164, 165, 165, 177, 177, 181, 181, 182, 182, 189, 189, 224, 224, 224, 224, 225, 225, 243, 243, 244, 244, 246, 246, 246, 246, 253, 253, 274, 274, 281, 281, 284, 284, 291, 291, 297, 297, 300, 300, 305, 305, 308, 308, 312, 312, 331, 331, 345, 345, 356, 356, 408, 408, 431, 431, 434, 434, 438, 438]}, "dispersion_cm-1": {"(ζ, 0, 0)": {"ζ = 0": [0, 0, 0, 42, 42, 58, 59, 59, 67, 67, 72, 77, 79, 79, 83, 83, 83, 88, 88, 88, 98, 100, 100, 116, 116, "…", 411, 431, 433, 433, 433, 435, 435], "ζ = 1/4*": [28, 29, 48, 55, 60, 62, 63, 66, 67, 71, 71, 72, 81, 82, 83, "…", 432, 434, 435, 436, 437], "ζ = 1/2": [46, 49, 56, 57, 63, 66, 68, 71, 71, 73, 73, 76, 80, 82, 83, "…", 432, 434, 435, 437, 439]}, "(ζ, ζ, 0)": {"ζ = 0": [0, 0, 0, 42, 42, 58, 59, 59, 67, 67, 72, 77, 79, 79, 83, 83, 83, 88, 88, 88, 98, 100, 100, 116, 116, "…", 411, 431, 433, 433, 433, 435, 435], "ζ = 1/3*": [58, 58, 58, 62, 62, 63, 70, 70, 71, 71, 72, 72, 84, 85, 85, 92, 92, 95, 95, 99, 107, 108, 108, "…", 408, 408, 431, 431, 434, 435, 438, 438], "ζ = 1/2": [46, 49, 56, 57, 63, 66, 68, 71, 71, 73, 73, 76, 80, 82, 83, "…", 432, 434, 435, 437, 439]}, "(0, 0, ζ)": {"ζ = 0": [0, 0, 0, 42, 42, 58, 59, 59, 67, 67, 72, 77, 79, 79, 83, 83, 83, 88, 88, 88, 98, 100, 100, 116, 116, "…", 411, 431, 433, 433, 433, 435, 435], "ζ = 1/4*": [15, 15, 34, 38, 38, 60, 60, 60, 66, 66, 69, 76, 79, 79, 83, 83, 85, 88, 89, 89, 97, 98, 98, "…", 410, 431, 433, 434, 434, 435, 435], "ζ = 1/2": [28, 28, 28, 28, 63, 63, 64, 64, 64, 64, 64, 64, 81, 81, 81, 81, 87, 87, 93, 93, 93, 93, 97, 97, 119, 119, 119, 119, 125, 125, 126, 126, 126, 126, 160, 160, 167, 167, 167, 167, 173, 173, 183, 183, 183, 183, "…", 331, 331, 331, 331, 357, 357, 410, 410, 432, 432, 434, 434, 434, 434]}}, "density_of_states": {"bin_width_cm-1": 25, "percent_of_modes": [0, 2, 10, 9, 9, 6, 7, 7, 6, 10, 2, 12, 6, 4, 2, 0, 2, 6]}, "mean_frequency_cm-1": 210, "mean_frequency_by_element_cm-1": {"Cu": 130, "Ge": 190, "Nb": 233, "S": 269}, "debye_temperature_of_the_mean_frequency_K": 402, "widest_gap_cm-1": 47, "branch_groups": [{"branches": 48, "range_cm-1": [0, 192], "kinetic_energy_percent": {"Cu": 67, "S": 16}}, {"branches": 6, "range_cm-1": [223, 226], "kinetic_energy_percent": {"S": 84, "Cu": 16}}, {"branches": 10, "range_cm-1": [240, 253], "kinetic_energy_percent": {"S": 87, "Cu": 11}}, {"branches": 22, "range_cm-1": [273, 346], "kinetic_energy_percent": {"S": 86}}, {"branches": 2, "range_cm-1": [354, 361], "kinetic_energy_percent": {"S": 75, "Ge": 25}}, {"branches": 2, "range_cm-1": [408, 411], "kinetic_energy_percent": {"S": 99}}, {"branches": 6, "range_cm-1": [431, 439], "kinetic_energy_percent": {"S": 67, "Nb": 31}}], "zero_point_energy_meV_per_atom": 39.0, "vibrational_free_energy_meV_per_atom": {"50 K": 38, "100 K": 35, "200 K": 19, "298 K": -8, "600 K": -130, "1000 K": -352}, "vibrational_entropy_J_per_K_mol_atoms": {"50 K": 3.2, "100 K": 9.8, "200 K": 21.5, "298 K": 30.1, "600 K": 46.6, "1000 K": 59.1}, "isochoric_heat_capacity_J_per_K_mol_atoms": {"50 K": 6.1, "100 K": 13.2, "200 K": 20.2, "298 K": 22.5, "600 K": 24.3, "1000 K": 24.7}, "isochoric_specific_heat_at_298_K_J_per_g_K": 0.449, "mean_on_site_force_constant_N_per_m": {"Cu": 79, "Ge": 198, "Nb": 409, "S": 153}, "rms_displacement_along_one_axis_at_298_K_Å": {"Cu": 0.117, "Ge": 0.088, "Nb": 0.085, "S": 0.096}, "rms_displacement_along_one_axis_at_0_K_Å": {"Cu": 0.051, "Ge": 0.041, "Nb": 0.036, "S": 0.05}, "rms_displacement_by_axis_at_298_K_Å": {"Cu": {"c": 0.115, "perpendicular to c": 0.119}, "Ge": {"c": 0.085, "perpendicular to c": 0.09}, "Nb": {"c": 0.082, "perpendicular to c": 0.086}, "S": {"c": 0.094, "perpendicular to c": 0.098}}}, "structure": {"cell": {"a": 7.506, "c": 12.412}, "sites": [["Cu", "6c", 0.1598, 0.8402, 0], ["Cu", "6c", 0.4954, 0.5046, 0.2459], ["Ge", "2a", 0, 0, 0.2468], ["Nb", "2b", "1/3", "2/3", 0.8743], ["S", "2a", 0, 0, 0.4285], ["S", "2b", "1/3", "2/3", 0.6882], ["S", "6c", 0.1645, 0.8355, 0.183], ["S", "6c", 0.5008, 0.4992, 0.9356]], "relaxed_in": "r²SCAN", "starting_structure": "a guess, made by putting other elements into another crystal's structure, and relaxing or resizing it with learned potentials"}, "ground_state": {"method": "r²SCAN", "program": "dft", "energy_above_hull_meV_per_atom": 21, "magnetic_order": "none"}, "notes_on_the_results": {"notes": ["The zone's boundary is listed only where a wave doubles the cell. The softest mode there has 49% of its kinetic energy on Cu, 31% on S and 12% on Nb, and moves the atoms mostly perpendicular to c.", "The remaining notes are on the crystal's structure and ground state.", "The ground state's Fermi level lies about 0.3 eV below a gap of about 1.0 eV, with 2 holes between them for every 32 atoms."]}, "run_times": {"this_property": ["r²SCAN single point, 106 runs: from 54 s (32 atoms, 144 k-points) to 28 min (64 atoms, 192 k-points) on 16 vCPUs, summing to 8.8 h.", "phonopy, phonon spectrum and thermal properties from given force constants (32 atoms): 4 s on 4 vCPUs (Intel Xeon).", "phonopy, phonon density of states from given force constants (32 atoms): 3 s on 4 vCPUs (Intel Xeon).", "phonopy, phonon dispersion from given force constants (32 atoms): 3 s on 4 vCPUs (Intel Xeon).", "Together these used 140 vCPU-hours."]}}